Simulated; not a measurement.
{"series": "Thermal ALD on δ-Ni₂Si(100) from Ni(iPr-dad)2", "what_changes": "the co-reactant", "about": "These values are gathered from the members' own records, and the series may have further members that aren't given here. A pair of members is compared in the methods that have both. The methods disagree on it if two put it in opposite orders, each by more than any stated margin, and it's otherwise too close to tell if one is within that margin. Signs are counted likewise. A percentage is null where the mean size is within the margin. Agreement between methods doesn't show that they're right.", "quantities": [{"quantity": "the lowest temperature at which the film grows, limited or not, in K", "methods_and_checks": ["Our own mean-field simulations of thermal ALD on one face of the film, every 25 °C from 50 to 650 °C, with rate constants from plane-wave DFT: rev-vdW-DF2's structures and vibrations, and each functional's single points. Doses are 10 Pa of the precursor for 2 s and 100 Pa of each co-reactant for 10 s. optB88-vdW is close kin to rev-vdW-DF2, and RPBE has no dispersion, which can give a molecule a false barrier to landing. The model has only the film's own surface and buries free carbon only where a quantity says so, so it can miss the decomposition that ends a real window. It assumes that by-products never return, so that an uphill cycle can run, that a dose of Si or B limits itself, and that just one layer of a compound film can react in a cycle, and mixes freely. It also assumes that H and a co-reactant's own species don't crowd the precursor's, though in DFT's layers they do. Many windows rest on that, so a note gives rev-vdW-DF2's value with shared crowding where it differs. Each cycle has its own list of steps, whose choice can change a carbon-bearing precursor's growth hundreds of times, and decide whether there is any. A full layer can jam, since a step's products need their whole size in it, which can give a false lack of growth. Growth can be very sensitive to those sizes: making one residue 7% smaller cut one cycle's a hundredfold, and giving fragments that differ only in H their own sizes, in place of one, moved some onsets by over 200 K, in several functionals alike. Growth counts as the film's where it's near its composition, the precursor doesn't go on depositing with its residues, and no one foreign solid stays favoured, with over one atom a nm² of its foreign elements on the face, through all the doses (in unlimited growth, the precursor's) of the last cycle, or of most of the last ones where they swing. One usually is after some dose, so a real film may be impure. Growth doesn't count as self-limited where a longer dose of the precursor, or of a co-reactant with Al or Zn, was found to raise the deposit steeply, to several layers. All four functionals put every checked deposition from a halide, a carbonyl or RuO4 too far uphill, by about half of its enthalpy's mean size, so a lack of growth, or etching, may be false even where they agree. This model missed our pass mark against published processes (70% of each outcome right, and temperatures within 50 K, better than guessing their median and 75% in order). So did an earlier version, whose cases guided its changes. It ran at its own doses, on flat faces, and is fitted to no case, but wasn't built blind to any. Growth counted, self-limited or not, at any temperature that the paper tried, unless one foreign solid stayed favoured. The figures are rev-vdW-DF2's. Its new cases are too few for a pass. Of 6 processes that grew the metal, it grew it in 3, but all of those are just old cases with one more dose. In 6 that grew an oxide or a nitride, it grew no metal, but nothing else either. For 7 precursors, its temperatures of decomposition were a mean 219 K from the published ones (42% of the absolute temperature; +162 K with its sign), or 120 K (23%; +40 K) if their carbon can become graphite, against 85 K for guessing their median. Many of the published ones are only upper bounds, and one is disputed. On the old cases, which are no test of the changes, it grew the metal in 19 of the 24 that did (RPBE in 4, and rev-vdW-DF2 in 2 if every adsorbate crowds every other), and wrongly in 3 of the 11 that didn't. It was off by 78 K (16%; +58 K) in 18 lowest reported temperatures of growth, against 47 K for guessing, and by 267 K (50%; +255 K) in 8 of decomposition, or 126 K (24%; +37 K) with graphite, against 86 K. Temperatures outside 50 to 650 °C count as those ends, and without graphite 9 of the 15 precursors didn't decompose below 650 °C. Most of the processes that grew the metal burn the ligands of Ru, Rh or Ir, and none confirms the model's growth from a chloride, or of a silicide or an aluminide. The model also missed our pass mark on published processes for Co, Cu, Ni, Pt, W and four nitrides, with no silicide or aluminide among them. They were listed beforehand, but the model was then changed after runs on closely related cycles, and a few weren't calculated. In rev-vdW-DF2 it grew the metal in 13 of 15 that did (7 if every adsorbate crowds every other, and 4 in RPBE), though two of those were only a Cu precursor's own decomposition. The count stayed at 13 until more of nitrogen's steps were added, which made it 14, but that came after these results had been seen, so the gain is no test. It grew the metal in just 2 of 12 more that had been set aside as poorer tests. It grew a conducting nitride in 2 of 10 that did, and only from 450 °C. Of 28 that gave an oxide, another nitride or nothing, it wrongly grew the conductor in 11 (4 with that crowding), and nothing in 14. With O₂ or O₃ as the only co-reactant, all 12 processes of Co, Cu, Ni and W really gave oxides, but it gave the metal in 7. It was off by a mean 122 K (23% of the absolute temperature; +89 K with its sign) in 11 lowest reported temperatures of growth, most of all on the nitrides, against 79 K for guessing their median. In 11 temperatures of decomposition, many only bounds and none on Cu or Ni, it was off by 264 K (51%; +264 K), or 135 K (26%; +84 K) with graphite, against 66 K. Those figures count as 650 °C the 2 that didn't grow below that, and the 7 that didn't decompose (1 with graphite)."], "members": [{"member": "Si2Cl6 and then H2", "note": "None up to 923 K in RPBE. With shared crowding, 498 K. The cycles already deposit from 473 K in r²SCAN+rVV10 (solid Si3N4) and 423 K in optB88-vdW (solid Si3N4), and only the favouring of that solid keeps this from counting. How much of it would form wasn't calculated. At 350 °C rev-vdW-DF2 favours solid C after Ni(iPr-dad)2, by 1.23 eV an atom; and C after Si2Cl6, by 1.05 eV an atom. The model keeps such atoms on top, for another dose to remove, so a real film may be less pure, or that solid. Any metal from the precursor by itself grows at this compound face's rates, though it would soon cover the face, so such growth may be false. At 250 to 275 °C in optB88-vdW the deposit rises in step with the precursor's dose, though the precursor alone deposits almost nothing. That run has only the shared steps, and may crowd the precursor's own O, N or Si differently, so either result may be false. The precursor's carbon has no sink in the model's main runs, so any that stays shuts the face, and limits the growth by assumption. A lack of deposition by the precursor alone, or a window's upper end, is therefore no sign that it's stable. In the other limit, if its carbon can also become graphite with no barrier, which may be too easy, the precursor alone first goes on depositing at 225 °C in rev-vdW-DF2. Only bare C atoms and chains become graphite, so any other fragments can jam the face, and delay that by over 100 K. Growth counts as self-limited at 325 to 650 °C in r²SCAN+rVV10, though it's unlimited at a lower temperature. Only thresholds tell the two apart, so it may still rise in step with the dose.", "rev-vdW-DF2": 548.0, "r²SCAN+rVV10": 598.0, "optB88-vdW": 498.0}, {"member": "Si2H6", "note": "None up to 923 K in rev-vdW-DF2, r²SCAN+rVV10, optB88-vdW and RPBE. Any metal from the precursor by itself grows at this compound face's rates, though it would soon cover the face, so such growth may be false. At 250 to 275 °C in optB88-vdW the deposit rises in step with the precursor's dose, though the precursor alone deposits almost nothing. That run has only the shared steps, and may crowd the precursor's own O, N or Si differently, so either result may be false. The precursor's carbon has no sink in the model's main runs, so any that stays shuts the face, and limits the growth by assumption. A lack of deposition by the precursor alone, or a window's upper end, is therefore no sign that it's stable. In the other limit, if its carbon can also become graphite with no barrier, which may be too easy, the precursor alone first goes on depositing at 225 °C in rev-vdW-DF2. Only bare C atoms and chains become graphite, so any other fragments can jam the face, and delay that by over 100 K. Growth counts as self-limited at 425 to 650 °C in r²SCAN+rVV10; 225 °C in optB88-vdW, though it's unlimited at a lower temperature. Only thresholds tell the two apart, so it may still rise in step with the dose. At 225 to 250 °C in optB88-vdW the cycles don't settle, but swing, and their mean is given. Such swings need the model's uniform layer, and may not be real. Near or below the simulated amounts of Si*, DFT's layers rebuild the face or react, so their saturation is unsure, and a real face may go on reacting."}, {"member": "Si3H8", "note": "None up to 923 K in rev-vdW-DF2, r²SCAN+rVV10, optB88-vdW and RPBE. Any metal from the precursor by itself grows at this compound face's rates, though it would soon cover the face, so such growth may be false. At 250 to 275 °C in optB88-vdW the deposit rises in step with the precursor's dose, though the precursor alone deposits almost nothing. That run has only the shared steps, and may crowd the precursor's own O, N or Si differently, so either result may be false. The precursor's carbon has no sink in the model's main runs, so any that stays shuts the face, and limits the growth by assumption. A lack of deposition by the precursor alone, or a window's upper end, is therefore no sign that it's stable. In the other limit, if its carbon can also become graphite with no barrier, which may be too easy, the precursor alone first goes on depositing at 225 °C in rev-vdW-DF2. Only bare C atoms and chains become graphite, so any other fragments can jam the face, and delay that by over 100 K. Growth counts as self-limited at 425 to 650 °C in r²SCAN+rVV10, though it's unlimited at a lower temperature. Only thresholds tell the two apart, so it may still rise in step with the dose. At 225 to 250 °C in optB88-vdW the cycles don't settle, but swing, and their mean is given. Such swings need the model's uniform layer, and may not be real. Near or below the simulated amounts of Si*, DFT's layers rebuild the face or react, so their saturation is unsure, and a real face may go on reacting."}, {"member": "SiCl4 and then H2", "note": "None up to 923 K in RPBE. With shared crowding, 498 K. The cycles already deposit from 473 K in r²SCAN+rVV10 (solid Si3N4) and 423 K in optB88-vdW (solid Si3N4), and only the favouring of that solid keeps this from counting. How much of it would form wasn't calculated. At 350 °C rev-vdW-DF2 favours solid C after Ni(iPr-dad)2, by 1.23 eV an atom; and C after SiCl4, by 1.05 eV an atom. The model keeps such atoms on top, for another dose to remove, so a real film may be less pure, or that solid. Any metal from the precursor by itself grows at this compound face's rates, though it would soon cover the face, so such growth may be false. At 250 to 275 °C in optB88-vdW the deposit rises in step with the precursor's dose, though the precursor alone deposits almost nothing. That run has only the shared steps, and may crowd the precursor's own O, N or Si differently, so either result may be false. The precursor's carbon has no sink in the model's main runs, so any that stays shuts the face, and limits the growth by assumption. A lack of deposition by the precursor alone, or a window's upper end, is therefore no sign that it's stable. In the other limit, if its carbon can also become graphite with no barrier, which may be too easy, the precursor alone first goes on depositing at 225 °C in rev-vdW-DF2. Only bare C atoms and chains become graphite, so any other fragments can jam the face, and delay that by over 100 K. Growth counts as self-limited at 325 to 600 °C in r²SCAN+rVV10, though it's unlimited at a lower temperature. Only thresholds tell the two apart, so it may still rise in step with the dose. In rev-vdW-DF2 at 325 to 400 °C a dose converts or removes nearly all of the main solid in the one layer within reach, so with a deeper reach it might go on.", "rev-vdW-DF2": 548.0, "r²SCAN+rVV10": 598.0, "optB88-vdW": 498.0}, {"member": "SiH2Cl2", "note": "None up to 923 K in rev-vdW-DF2, r²SCAN+rVV10, optB88-vdW and RPBE. Any metal from the precursor by itself grows at this compound face's rates, though it would soon cover the face, so such growth may be false. At 250 to 275 °C in optB88-vdW the deposit rises in step with the precursor's dose, though the precursor alone deposits almost nothing. That run has only the shared steps, and may crowd the precursor's own O, N or Si differently, so either result may be false. The precursor's carbon has no sink in the model's main runs, so any that stays shuts the face, and limits the growth by assumption. A lack of deposition by the precursor alone, or a window's upper end, is therefore no sign that it's stable. In the other limit, if its carbon can also become graphite with no barrier, which may be too easy, the precursor alone first goes on depositing at 225 °C in rev-vdW-DF2. Only bare C atoms and chains become graphite, so any other fragments can jam the face, and delay that by over 100 K. Growth counts as self-limited at 325 to 650 °C in r²SCAN+rVV10, though it's unlimited at a lower temperature. Only thresholds tell the two apart, so it may still rise in step with the dose. In rev-vdW-DF2 at 300 °C a dose converts or removes nearly all of the main solid in the one layer within reach, so with a deeper reach it might go on."}, {"member": "SiH2I2", "note": "None up to 923 K in rev-vdW-DF2, r²SCAN+rVV10, optB88-vdW and RPBE. Any metal from the precursor by itself grows at this compound face's rates, though it would soon cover the face, so such growth may be false. At 250 to 275 °C in optB88-vdW the deposit rises in step with the precursor's dose, though the precursor alone deposits almost nothing. That run has only the shared steps, and may crowd the precursor's own O, N or Si differently, so either result may be false. The precursor's carbon has no sink in the model's main runs, so any that stays shuts the face, and limits the growth by assumption. A lack of deposition by the precursor alone, or a window's upper end, is therefore no sign that it's stable. In the other limit, if its carbon can also become graphite with no barrier, which may be too easy, the precursor alone first goes on depositing at 225 °C in rev-vdW-DF2. Only bare C atoms and chains become graphite, so any other fragments can jam the face, and delay that by over 100 K. Growth counts as self-limited at 325 to 650 °C in r²SCAN+rVV10; 225 °C in optB88-vdW, though it's unlimited at a lower temperature. Only thresholds tell the two apart, so it may still rise in step with the dose. Near or below the simulated amounts of Si*, DFT's layers rebuild the face or react, so their saturation is unsure, and a real face may go on reacting."}, {"member": "SiH3CH3", "note": "None up to 923 K in rev-vdW-DF2, r²SCAN+rVV10, optB88-vdW and RPBE. Any metal from the precursor by itself grows at this compound face's rates, though it would soon cover the face, so such growth may be false. At 250 to 275 °C in optB88-vdW the deposit rises in step with the precursor's dose, though the precursor alone deposits almost nothing. That run has only the shared steps, and may crowd the precursor's own O, N or Si differently, so either result may be false. The precursor's carbon has no sink in the model's main runs, so any that stays shuts the face, and limits the growth by assumption. A lack of deposition by the precursor alone, or a window's upper end, is therefore no sign that it's stable. In the other limit, if its carbon can also become graphite with no barrier, which may be too easy, the precursor alone first goes on depositing at 225 °C in rev-vdW-DF2. Only bare C atoms and chains become graphite, so any other fragments can jam the face, and delay that by over 100 K. Growth counts as self-limited at 325 to 650 °C in r²SCAN+rVV10; 225 °C in optB88-vdW, though it's unlimited at a lower temperature. Only thresholds tell the two apart, so it may still rise in step with the dose. At 225 °C in optB88-vdW the cycles don't settle, but swing, and their mean is given. Such swings need the model's uniform layer, and may not be real. Near or below the simulated amounts of Si*, DFT's layers rebuild the face or react, so their saturation is unsure, and a real face may go on reacting."}, {"member": "SiH3Cl", "note": "None up to 923 K in rev-vdW-DF2, r²SCAN+rVV10, optB88-vdW and RPBE. The cycles already deposit from 473 K in rev-vdW-DF2 (solid C), and only the favouring of that solid keeps this from counting. How much of it would form wasn't calculated. Any metal from the precursor by itself grows at this compound face's rates, though it would soon cover the face, so such growth may be false. At 250 to 275 °C in optB88-vdW the deposit rises in step with the precursor's dose, though the precursor alone deposits almost nothing. That run has only the shared steps, and may crowd the precursor's own O, N or Si differently, so either result may be false. The precursor's carbon has no sink in the model's main runs, so any that stays shuts the face, and limits the growth by assumption. A lack of deposition by the precursor alone, or a window's upper end, is therefore no sign that it's stable. In the other limit, if its carbon can also become graphite with no barrier, which may be too easy, the precursor alone first goes on depositing at 225 °C in rev-vdW-DF2. Only bare C atoms and chains become graphite, so any other fragments can jam the face, and delay that by over 100 K. Growth counts as self-limited at 525 to 650 °C in r²SCAN+rVV10; 225 °C in optB88-vdW, though it's unlimited at a lower temperature. Only thresholds tell the two apart, so it may still rise in step with the dose. Near or below the simulated amounts of Si* and SiCl*, DFT's layers rebuild the face or react, so their saturation is unsure, and a real face may go on reacting."}, {"member": "SiH3N(CH3)2", "note": "None up to 923 K in rev-vdW-DF2, r²SCAN+rVV10, optB88-vdW and RPBE. Any metal from the precursor by itself grows at this compound face's rates, though it would soon cover the face, so such growth may be false. At 250 to 275 °C in optB88-vdW the deposit rises in step with the precursor's dose, though the precursor alone deposits almost nothing. That run has only the shared steps, and may crowd the precursor's own O, N or Si differently, so either result may be false. The precursor's carbon has no sink in the model's main runs, so any that stays shuts the face, and limits the growth by assumption. A lack of deposition by the precursor alone, or a window's upper end, is therefore no sign that it's stable. In the other limit, if its carbon can also become graphite with no barrier, which may be too easy, the precursor alone first goes on depositing at 225 °C in rev-vdW-DF2. Only bare C atoms and chains become graphite, so any other fragments can jam the face, and delay that by over 100 K. Growth counts as self-limited at 325 to 650 °C in r²SCAN+rVV10, though it's unlimited at a lower temperature. Only thresholds tell the two apart, so it may still rise in step with the dose. At 225 to 275 °C in optB88-vdW the cycles don't settle, but swing, and their mean is given. Such swings need the model's uniform layer, and may not be real. Near or below the simulated amounts of Si*, DFT's layers rebuild the face or react, so their saturation is unsure, and a real face may go on reacting."}, {"member": "SiH4", "note": "None up to 923 K in rev-vdW-DF2, r²SCAN+rVV10, optB88-vdW and RPBE. Any metal from the precursor by itself grows at this compound face's rates, though it would soon cover the face, so such growth may be false. At 250 to 275 °C in optB88-vdW the deposit rises in step with the precursor's dose, though the precursor alone deposits almost nothing. That run has only the shared steps, and may crowd the precursor's own O, N or Si differently, so either result may be false. The precursor's carbon has no sink in the model's main runs, so any that stays shuts the face, and limits the growth by assumption. A lack of deposition by the precursor alone, or a window's upper end, is therefore no sign that it's stable. In the other limit, if its carbon can also become graphite with no barrier, which may be too easy, the precursor alone first goes on depositing at 225 °C in rev-vdW-DF2. Only bare C atoms and chains become graphite, so any other fragments can jam the face, and delay that by over 100 K. Growth counts as self-limited at 250 °C in rev-vdW-DF2; 425 to 650 °C in r²SCAN+rVV10; 225 °C in optB88-vdW, though it's unlimited at a lower temperature. Only thresholds tell the two apart, so it may still rise in step with the dose. At 225 to 250 °C in optB88-vdW the cycles don't settle, but swing, and their mean is given. Such swings need the model's uniform layer, and may not be real. Near or below the simulated amounts of Si*, DFT's layers rebuild the face or react, so their saturation is unsure, and a real face may go on reacting."}, {"member": "SiH4 and then H2", "note": "None up to 923 K in rev-vdW-DF2, r²SCAN+rVV10, optB88-vdW and RPBE. Any metal from the precursor by itself grows at this compound face's rates, though it would soon cover the face, so such growth may be false. At 250 to 275 °C in optB88-vdW the deposit rises in step with the precursor's dose, though the precursor alone deposits almost nothing. That run has only the shared steps, and may crowd the precursor's own O, N or Si differently, so either result may be false. The precursor's carbon has no sink in the model's main runs, so any that stays shuts the face, and limits the growth by assumption. A lack of deposition by the precursor alone, or a window's upper end, is therefore no sign that it's stable. In the other limit, if its carbon can also become graphite with no barrier, which may be too easy, the precursor alone first goes on depositing at 225 °C in rev-vdW-DF2. Only bare C atoms and chains become graphite, so any other fragments can jam the face, and delay that by over 100 K. Growth counts as self-limited at 325 to 650 °C in r²SCAN+rVV10, though it's unlimited at a lower temperature. Only thresholds tell the two apart, so it may still rise in step with the dose. Near or below the simulated amounts of Si*, DFT's layers rebuild the face or react, so their saturation is unsure, and a real face may go on reacting."}, {"member": "SiHCl3 and then H2", "note": "None up to 923 K in RPBE. The cycles already deposit from 473 K in rev-vdW-DF2 (solid Si3N4) and 423 K in optB88-vdW (solid Si3N4), and only the favouring of that solid keeps this from counting. How much of it would form wasn't calculated. At 325 °C rev-vdW-DF2 favours solid C after Ni(iPr-dad)2, by 1.23 eV an atom; and C after SiHCl3, by 0.87 eV an atom. The model keeps such atoms on top, for another dose to remove, so a real film may be less pure, or that solid. Any metal from the precursor by itself grows at this compound face's rates, though it would soon cover the face, so such growth may be false. At 250 to 275 °C in optB88-vdW the deposit rises in step with the precursor's dose, though the precursor alone deposits almost nothing. That run has only the shared steps, and may crowd the precursor's own O, N or Si differently, so either result may be false. The precursor's carbon has no sink in the model's main runs, so any that stays shuts the face, and limits the growth by assumption. A lack of deposition by the precursor alone, or a window's upper end, is therefore no sign that it's stable. In the other limit, if its carbon can also become graphite with no barrier, which may be too easy, the precursor alone first goes on depositing at 225 °C in rev-vdW-DF2. Only bare C atoms and chains become graphite, so any other fragments can jam the face, and delay that by over 100 K. Growth counts as self-limited at 325 to 650 °C in r²SCAN+rVV10, though it's unlimited at a lower temperature. Only thresholds tell the two apart, so it may still rise in step with the dose. Up to 400 °C the film is etched as NiCl2 in only some functionals (300 to 400 °C in RPBE), so that may be their error. At 300 °C that gas's vapour pressure is about 1e-2 Pa in rev-vdW-DF2, 1e-7 Pa in r²SCAN+rVV10, 1e-4 Pa in optB88-vdW and 1e8 Pa in RPBE.", "rev-vdW-DF2": 498.0, "r²SCAN+rVV10": 673.0, "optB88-vdW": 473.0}], "agreement": {"margin": 25.0, "all methods": {"on_each_member's_sign": {"agree": 3, "disagree": 0}, "on_each_pair's_order": {"agree": 0, "disagree": 2, "too_close_to_tell": 1}}, "r²SCAN+rVV10 against rev-vdW-DF2": {"on_each_member's_sign": {"agree": 3, "disagree": 0}, "on_each_pair's_order": {"agree": 0, "disagree": 2, "too_close_to_tell": 1}, "mean_difference": 91.7, "mean_absolute_difference_as_percent_of_the_mean_size": 17.3, "mean_absolute_difference_in_changes_between_members_as_percent_of_their_mean_size": 250.0}, "optB88-vdW against rev-vdW-DF2": {"on_each_member's_sign": {"agree": 3, "disagree": 0}, "on_each_pair's_order": {"agree": 0, "disagree": 0, "too_close_to_tell": 3}, "mean_difference": -41.7, "mean_absolute_difference_as_percent_of_the_mean_size": 7.8, "mean_absolute_difference_in_changes_between_members_as_percent_of_their_mean_size": 50.0}}}, {"quantity": "the width of the film's window of self-limited growth up to 400 °C, in K (25 for each temperature in it)", "methods_and_checks": ["Our own mean-field simulations of thermal ALD on one face of the film, every 25 °C from 50 to 650 °C, with rate constants from plane-wave DFT: rev-vdW-DF2's structures and vibrations, and each functional's single points. Doses are 10 Pa of the precursor for 2 s and 100 Pa of each co-reactant for 10 s. optB88-vdW is close kin to rev-vdW-DF2, and RPBE has no dispersion, which can give a molecule a false barrier to landing. The model has only the film's own surface and buries free carbon only where a quantity says so, so it can miss the decomposition that ends a real window. It assumes that by-products never return, so that an uphill cycle can run, that a dose of Si or B limits itself, and that just one layer of a compound film can react in a cycle, and mixes freely. It also assumes that H and a co-reactant's own species don't crowd the precursor's, though in DFT's layers they do. Many windows rest on that, so a note gives rev-vdW-DF2's value with shared crowding where it differs. Each cycle has its own list of steps, whose choice can change a carbon-bearing precursor's growth hundreds of times, and decide whether there is any. A full layer can jam, since a step's products need their whole size in it, which can give a false lack of growth. Growth can be very sensitive to those sizes: making one residue 7% smaller cut one cycle's a hundredfold, and giving fragments that differ only in H their own sizes, in place of one, moved some onsets by over 200 K, in several functionals alike. Growth counts as the film's where it's near its composition, the precursor doesn't go on depositing with its residues, and no one foreign solid stays favoured, with over one atom a nm² of its foreign elements on the face, through all the doses (in unlimited growth, the precursor's) of the last cycle, or of most of the last ones where they swing. One usually is after some dose, so a real film may be impure. Growth doesn't count as self-limited where a longer dose of the precursor, or of a co-reactant with Al or Zn, was found to raise the deposit steeply, to several layers. All four functionals put every checked deposition from a halide, a carbonyl or RuO4 too far uphill, by about half of its enthalpy's mean size, so a lack of growth, or etching, may be false even where they agree. This model missed our pass mark against published processes (70% of each outcome right, and temperatures within 50 K, better than guessing their median and 75% in order). So did an earlier version, whose cases guided its changes. It ran at its own doses, on flat faces, and is fitted to no case, but wasn't built blind to any. Growth counted, self-limited or not, at any temperature that the paper tried, unless one foreign solid stayed favoured. The figures are rev-vdW-DF2's. Its new cases are too few for a pass. Of 6 processes that grew the metal, it grew it in 3, but all of those are just old cases with one more dose. In 6 that grew an oxide or a nitride, it grew no metal, but nothing else either. For 7 precursors, its temperatures of decomposition were a mean 219 K from the published ones (42% of the absolute temperature; +162 K with its sign), or 120 K (23%; +40 K) if their carbon can become graphite, against 85 K for guessing their median. Many of the published ones are only upper bounds, and one is disputed. On the old cases, which are no test of the changes, it grew the metal in 19 of the 24 that did (RPBE in 4, and rev-vdW-DF2 in 2 if every adsorbate crowds every other), and wrongly in 3 of the 11 that didn't. It was off by 78 K (16%; +58 K) in 18 lowest reported temperatures of growth, against 47 K for guessing, and by 267 K (50%; +255 K) in 8 of decomposition, or 126 K (24%; +37 K) with graphite, against 86 K. Temperatures outside 50 to 650 °C count as those ends, and without graphite 9 of the 15 precursors didn't decompose below 650 °C. Most of the processes that grew the metal burn the ligands of Ru, Rh or Ir, and none confirms the model's growth from a chloride, or of a silicide or an aluminide. The model also missed our pass mark on published processes for Co, Cu, Ni, Pt, W and four nitrides, with no silicide or aluminide among them. They were listed beforehand, but the model was then changed after runs on closely related cycles, and a few weren't calculated. In rev-vdW-DF2 it grew the metal in 13 of 15 that did (7 if every adsorbate crowds every other, and 4 in RPBE), though two of those were only a Cu precursor's own decomposition. The count stayed at 13 until more of nitrogen's steps were added, which made it 14, but that came after these results had been seen, so the gain is no test. It grew the metal in just 2 of 12 more that had been set aside as poorer tests. It grew a conducting nitride in 2 of 10 that did, and only from 450 °C. Of 28 that gave an oxide, another nitride or nothing, it wrongly grew the conductor in 11 (4 with that crowding), and nothing in 14. With O₂ or O₃ as the only co-reactant, all 12 processes of Co, Cu, Ni and W really gave oxides, but it gave the metal in 7. It was off by a mean 122 K (23% of the absolute temperature; +89 K with its sign) in 11 lowest reported temperatures of growth, most of all on the nitrides, against 79 K for guessing their median. In 11 temperatures of decomposition, many only bounds and none on Cu or Ni, it was off by 264 K (51%; +264 K), or 135 K (26%; +84 K) with graphite, against 66 K. Those figures count as 650 °C the 2 that didn't grow below that, and the 7 that didn't decompose (1 with graphite)."], "members": [{"member": "Si2Cl6 and then H2", "note": "With shared crowding, 25 K. The precursor's own deposition leaves 0 K of rev-vdW-DF2's window if its carbon can also become graphite with no barrier. At 350 °C rev-vdW-DF2 favours solid C after Ni(iPr-dad)2, by 1.23 eV an atom; and C after Si2Cl6, by 1.05 eV an atom. The model keeps such atoms on top, for another dose to remove, so a real film may be less pure, or that solid. Any metal from the precursor by itself grows at this compound face's rates, though it would soon cover the face, so such growth may be false. At 250 to 275 °C in optB88-vdW the deposit rises in step with the precursor's dose, though the precursor alone deposits almost nothing. That run has only the shared steps, and may crowd the precursor's own O, N or Si differently, so either result may be false. The precursor's carbon has no sink in the model's main runs, so any that stays shuts the face, and limits the growth by assumption. A lack of deposition by the precursor alone, or a window's upper end, is therefore no sign that it's stable. In the other limit, if its carbon can also become graphite with no barrier, which may be too easy, the precursor alone first goes on depositing at 225 °C in rev-vdW-DF2. Only bare C atoms and chains become graphite, so any other fragments can jam the face, and delay that by over 100 K. Growth counts as self-limited at 325 to 650 °C in r²SCAN+rVV10, though it's unlimited at a lower temperature. Only thresholds tell the two apart, so it may still rise in step with the dose.", "rev-vdW-DF2": 150.0, "r²SCAN+rVV10": 100.0, "optB88-vdW": 25.0, "RPBE": 0.0}, {"member": "Si2H6", "note": "Any metal from the precursor by itself grows at this compound face's rates, though it would soon cover the face, so such growth may be false. At 250 to 275 °C in optB88-vdW the deposit rises in step with the precursor's dose, though the precursor alone deposits almost nothing. That run has only the shared steps, and may crowd the precursor's own O, N or Si differently, so either result may be false. The precursor's carbon has no sink in the model's main runs, so any that stays shuts the face, and limits the growth by assumption. A lack of deposition by the precursor alone, or a window's upper end, is therefore no sign that it's stable. In the other limit, if its carbon can also become graphite with no barrier, which may be too easy, the precursor alone first goes on depositing at 225 °C in rev-vdW-DF2. Only bare C atoms and chains become graphite, so any other fragments can jam the face, and delay that by over 100 K. Growth counts as self-limited at 425 to 650 °C in r²SCAN+rVV10; 225 °C in optB88-vdW, though it's unlimited at a lower temperature. Only thresholds tell the two apart, so it may still rise in step with the dose. At 225 to 250 °C in optB88-vdW the cycles don't settle, but swing, and their mean is given. Such swings need the model's uniform layer, and may not be real. Near or below the simulated amounts of Si*, DFT's layers rebuild the face or react, so their saturation is unsure, and a real face may go on reacting.", "rev-vdW-DF2": 0.0, "r²SCAN+rVV10": 0.0, "optB88-vdW": 0.0, "RPBE": 0.0}, {"member": "Si3H8", "note": "Any metal from the precursor by itself grows at this compound face's rates, though it would soon cover the face, so such growth may be false. At 250 to 275 °C in optB88-vdW the deposit rises in step with the precursor's dose, though the precursor alone deposits almost nothing. That run has only the shared steps, and may crowd the precursor's own O, N or Si differently, so either result may be false. The precursor's carbon has no sink in the model's main runs, so any that stays shuts the face, and limits the growth by assumption. A lack of deposition by the precursor alone, or a window's upper end, is therefore no sign that it's stable. In the other limit, if its carbon can also become graphite with no barrier, which may be too easy, the precursor alone first goes on depositing at 225 °C in rev-vdW-DF2. Only bare C atoms and chains become graphite, so any other fragments can jam the face, and delay that by over 100 K. Growth counts as self-limited at 425 to 650 °C in r²SCAN+rVV10, though it's unlimited at a lower temperature. Only thresholds tell the two apart, so it may still rise in step with the dose. At 225 to 250 °C in optB88-vdW the cycles don't settle, but swing, and their mean is given. Such swings need the model's uniform layer, and may not be real. Near or below the simulated amounts of Si*, DFT's layers rebuild the face or react, so their saturation is unsure, and a real face may go on reacting.", "rev-vdW-DF2": 0.0, "r²SCAN+rVV10": 0.0, "optB88-vdW": 0.0, "RPBE": 0.0}, {"member": "SiCl4 and then H2", "note": "With shared crowding, 50 K. The precursor's own deposition leaves 0 K of rev-vdW-DF2's window if its carbon can also become graphite with no barrier. At 350 °C rev-vdW-DF2 favours solid C after Ni(iPr-dad)2, by 1.23 eV an atom; and C after SiCl4, by 1.05 eV an atom. The model keeps such atoms on top, for another dose to remove, so a real film may be less pure, or that solid. Any metal from the precursor by itself grows at this compound face's rates, though it would soon cover the face, so such growth may be false. At 250 to 275 °C in optB88-vdW the deposit rises in step with the precursor's dose, though the precursor alone deposits almost nothing. That run has only the shared steps, and may crowd the precursor's own O, N or Si differently, so either result may be false. The precursor's carbon has no sink in the model's main runs, so any that stays shuts the face, and limits the growth by assumption. A lack of deposition by the precursor alone, or a window's upper end, is therefore no sign that it's stable. In the other limit, if its carbon can also become graphite with no barrier, which may be too easy, the precursor alone first goes on depositing at 225 °C in rev-vdW-DF2. Only bare C atoms and chains become graphite, so any other fragments can jam the face, and delay that by over 100 K. Growth counts as self-limited at 325 to 600 °C in r²SCAN+rVV10, though it's unlimited at a lower temperature. Only thresholds tell the two apart, so it may still rise in step with the dose. In rev-vdW-DF2 at 325 to 400 °C a dose converts or removes nearly all of the main solid in the one layer within reach, so with a deeper reach it might go on.", "rev-vdW-DF2": 150.0, "r²SCAN+rVV10": 25.0, "optB88-vdW": 25.0, "RPBE": 0.0}, {"member": "SiH2Cl2", "note": "Any metal from the precursor by itself grows at this compound face's rates, though it would soon cover the face, so such growth may be false. At 250 to 275 °C in optB88-vdW the deposit rises in step with the precursor's dose, though the precursor alone deposits almost nothing. That run has only the shared steps, and may crowd the precursor's own O, N or Si differently, so either result may be false. The precursor's carbon has no sink in the model's main runs, so any that stays shuts the face, and limits the growth by assumption. A lack of deposition by the precursor alone, or a window's upper end, is therefore no sign that it's stable. In the other limit, if its carbon can also become graphite with no barrier, which may be too easy, the precursor alone first goes on depositing at 225 °C in rev-vdW-DF2. Only bare C atoms and chains become graphite, so any other fragments can jam the face, and delay that by over 100 K. Growth counts as self-limited at 325 to 650 °C in r²SCAN+rVV10, though it's unlimited at a lower temperature. Only thresholds tell the two apart, so it may still rise in step with the dose. In rev-vdW-DF2 at 300 °C a dose converts or removes nearly all of the main solid in the one layer within reach, so with a deeper reach it might go on.", "rev-vdW-DF2": 0.0, "r²SCAN+rVV10": 0.0, "optB88-vdW": 0.0, "RPBE": 0.0}, {"member": "SiH2I2", "note": "Any metal from the precursor by itself grows at this compound face's rates, though it would soon cover the face, so such growth may be false. At 250 to 275 °C in optB88-vdW the deposit rises in step with the precursor's dose, though the precursor alone deposits almost nothing. That run has only the shared steps, and may crowd the precursor's own O, N or Si differently, so either result may be false. The precursor's carbon has no sink in the model's main runs, so any that stays shuts the face, and limits the growth by assumption. A lack of deposition by the precursor alone, or a window's upper end, is therefore no sign that it's stable. In the other limit, if its carbon can also become graphite with no barrier, which may be too easy, the precursor alone first goes on depositing at 225 °C in rev-vdW-DF2. Only bare C atoms and chains become graphite, so any other fragments can jam the face, and delay that by over 100 K. Growth counts as self-limited at 325 to 650 °C in r²SCAN+rVV10; 225 °C in optB88-vdW, though it's unlimited at a lower temperature. Only thresholds tell the two apart, so it may still rise in step with the dose. Near or below the simulated amounts of Si*, DFT's layers rebuild the face or react, so their saturation is unsure, and a real face may go on reacting.", "rev-vdW-DF2": 0.0, "r²SCAN+rVV10": 0.0, "optB88-vdW": 0.0, "RPBE": 0.0}, {"member": "SiH3CH3", "note": "Any metal from the precursor by itself grows at this compound face's rates, though it would soon cover the face, so such growth may be false. At 250 to 275 °C in optB88-vdW the deposit rises in step with the precursor's dose, though the precursor alone deposits almost nothing. That run has only the shared steps, and may crowd the precursor's own O, N or Si differently, so either result may be false. The precursor's carbon has no sink in the model's main runs, so any that stays shuts the face, and limits the growth by assumption. A lack of deposition by the precursor alone, or a window's upper end, is therefore no sign that it's stable. In the other limit, if its carbon can also become graphite with no barrier, which may be too easy, the precursor alone first goes on depositing at 225 °C in rev-vdW-DF2. Only bare C atoms and chains become graphite, so any other fragments can jam the face, and delay that by over 100 K. Growth counts as self-limited at 325 to 650 °C in r²SCAN+rVV10; 225 °C in optB88-vdW, though it's unlimited at a lower temperature. Only thresholds tell the two apart, so it may still rise in step with the dose. At 225 °C in optB88-vdW the cycles don't settle, but swing, and their mean is given. Such swings need the model's uniform layer, and may not be real. Near or below the simulated amounts of Si*, DFT's layers rebuild the face or react, so their saturation is unsure, and a real face may go on reacting.", "rev-vdW-DF2": 0.0, "r²SCAN+rVV10": 0.0, "optB88-vdW": 0.0, "RPBE": 0.0}, {"member": "SiH3Cl", "note": "Any metal from the precursor by itself grows at this compound face's rates, though it would soon cover the face, so such growth may be false. At 250 to 275 °C in optB88-vdW the deposit rises in step with the precursor's dose, though the precursor alone deposits almost nothing. That run has only the shared steps, and may crowd the precursor's own O, N or Si differently, so either result may be false. The precursor's carbon has no sink in the model's main runs, so any that stays shuts the face, and limits the growth by assumption. A lack of deposition by the precursor alone, or a window's upper end, is therefore no sign that it's stable. In the other limit, if its carbon can also become graphite with no barrier, which may be too easy, the precursor alone first goes on depositing at 225 °C in rev-vdW-DF2. Only bare C atoms and chains become graphite, so any other fragments can jam the face, and delay that by over 100 K. Growth counts as self-limited at 525 to 650 °C in r²SCAN+rVV10; 225 °C in optB88-vdW, though it's unlimited at a lower temperature. Only thresholds tell the two apart, so it may still rise in step with the dose. Near or below the simulated amounts of Si* and SiCl*, DFT's layers rebuild the face or react, so their saturation is unsure, and a real face may go on reacting.", "rev-vdW-DF2": 0.0, "r²SCAN+rVV10": 0.0, "optB88-vdW": 0.0, "RPBE": 0.0}, {"member": "SiH3N(CH3)2", "note": "Any metal from the precursor by itself grows at this compound face's rates, though it would soon cover the face, so such growth may be false. At 250 to 275 °C in optB88-vdW the deposit rises in step with the precursor's dose, though the precursor alone deposits almost nothing. That run has only the shared steps, and may crowd the precursor's own O, N or Si differently, so either result may be false. The precursor's carbon has no sink in the model's main runs, so any that stays shuts the face, and limits the growth by assumption. A lack of deposition by the precursor alone, or a window's upper end, is therefore no sign that it's stable. In the other limit, if its carbon can also become graphite with no barrier, which may be too easy, the precursor alone first goes on depositing at 225 °C in rev-vdW-DF2. Only bare C atoms and chains become graphite, so any other fragments can jam the face, and delay that by over 100 K. Growth counts as self-limited at 325 to 650 °C in r²SCAN+rVV10, though it's unlimited at a lower temperature. Only thresholds tell the two apart, so it may still rise in step with the dose. At 225 to 275 °C in optB88-vdW the cycles don't settle, but swing, and their mean is given. Such swings need the model's uniform layer, and may not be real. Near or below the simulated amounts of Si*, DFT's layers rebuild the face or react, so their saturation is unsure, and a real face may go on reacting.", "rev-vdW-DF2": 0.0, "r²SCAN+rVV10": 0.0, "optB88-vdW": 0.0, "RPBE": 0.0}, {"member": "SiH4", "note": "Any metal from the precursor by itself grows at this compound face's rates, though it would soon cover the face, so such growth may be false. At 250 to 275 °C in optB88-vdW the deposit rises in step with the precursor's dose, though the precursor alone deposits almost nothing. That run has only the shared steps, and may crowd the precursor's own O, N or Si differently, so either result may be false. The precursor's carbon has no sink in the model's main runs, so any that stays shuts the face, and limits the growth by assumption. A lack of deposition by the precursor alone, or a window's upper end, is therefore no sign that it's stable. In the other limit, if its carbon can also become graphite with no barrier, which may be too easy, the precursor alone first goes on depositing at 225 °C in rev-vdW-DF2. Only bare C atoms and chains become graphite, so any other fragments can jam the face, and delay that by over 100 K. Growth counts as self-limited at 250 °C in rev-vdW-DF2; 425 to 650 °C in r²SCAN+rVV10; 225 °C in optB88-vdW, though it's unlimited at a lower temperature. Only thresholds tell the two apart, so it may still rise in step with the dose. At 225 to 250 °C in optB88-vdW the cycles don't settle, but swing, and their mean is given. Such swings need the model's uniform layer, and may not be real. Near or below the simulated amounts of Si*, DFT's layers rebuild the face or react, so their saturation is unsure, and a real face may go on reacting.", "rev-vdW-DF2": 0.0, "r²SCAN+rVV10": 0.0, "optB88-vdW": 0.0, "RPBE": 0.0}, {"member": "SiH4 and then H2", "note": "Any metal from the precursor by itself grows at this compound face's rates, though it would soon cover the face, so such growth may be false. At 250 to 275 °C in optB88-vdW the deposit rises in step with the precursor's dose, though the precursor alone deposits almost nothing. That run has only the shared steps, and may crowd the precursor's own O, N or Si differently, so either result may be false. The precursor's carbon has no sink in the model's main runs, so any that stays shuts the face, and limits the growth by assumption. A lack of deposition by the precursor alone, or a window's upper end, is therefore no sign that it's stable. In the other limit, if its carbon can also become graphite with no barrier, which may be too easy, the precursor alone first goes on depositing at 225 °C in rev-vdW-DF2. Only bare C atoms and chains become graphite, so any other fragments can jam the face, and delay that by over 100 K. Growth counts as self-limited at 325 to 650 °C in r²SCAN+rVV10, though it's unlimited at a lower temperature. Only thresholds tell the two apart, so it may still rise in step with the dose. Near or below the simulated amounts of Si*, DFT's layers rebuild the face or react, so their saturation is unsure, and a real face may go on reacting.", "rev-vdW-DF2": 0.0, "r²SCAN+rVV10": 0.0, "optB88-vdW": 0.0, "RPBE": 0.0}, {"member": "SiHCl3 and then H2", "note": "With shared crowding, 25 K. The precursor's own deposition leaves 0 K of rev-vdW-DF2's window if its carbon can also become graphite with no barrier. At 325 °C rev-vdW-DF2 favours solid C after Ni(iPr-dad)2, by 1.23 eV an atom; and C after SiHCl3, by 0.87 eV an atom. The model keeps such atoms on top, for another dose to remove, so a real film may be less pure, or that solid. Any metal from the precursor by itself grows at this compound face's rates, though it would soon cover the face, so such growth may be false. At 250 to 275 °C in optB88-vdW the deposit rises in step with the precursor's dose, though the precursor alone deposits almost nothing. That run has only the shared steps, and may crowd the precursor's own O, N or Si differently, so either result may be false. The precursor's carbon has no sink in the model's main runs, so any that stays shuts the face, and limits the growth by assumption. A lack of deposition by the precursor alone, or a window's upper end, is therefore no sign that it's stable. In the other limit, if its carbon can also become graphite with no barrier, which may be too easy, the precursor alone first goes on depositing at 225 °C in rev-vdW-DF2. Only bare C atoms and chains become graphite, so any other fragments can jam the face, and delay that by over 100 K. Growth counts as self-limited at 325 to 650 °C in r²SCAN+rVV10, though it's unlimited at a lower temperature. Only thresholds tell the two apart, so it may still rise in step with the dose. Up to 400 °C the film is etched as NiCl2 in only some functionals (300 to 400 °C in RPBE), so that may be their error. At 300 °C that gas's vapour pressure is about 1e-2 Pa in rev-vdW-DF2, 1e-7 Pa in r²SCAN+rVV10, 1e-4 Pa in optB88-vdW and 1e8 Pa in RPBE.", "rev-vdW-DF2": 175.0, "r²SCAN+rVV10": 25.0, "optB88-vdW": 50.0, "RPBE": 0.0}], "agreement": {"margin": 25.0, "all methods but RPBE": {"on_each_member's_sign": {"agree": 0, "disagree": 0, "too_close_to_tell": 12}, "on_each_pair's_order": {"agree": 0, "disagree": 0, "too_close_to_tell": 66}}, "all methods": {"on_each_member's_sign": {"agree": 0, "disagree": 0, "too_close_to_tell": 12}, "on_each_pair's_order": {"agree": 0, "disagree": 0, "too_close_to_tell": 66}}, "r²SCAN+rVV10 against rev-vdW-DF2": {"on_each_member's_sign": {"agree": 1, "disagree": 0, "too_close_to_tell": 11}, "on_each_pair's_order": {"agree": 9, "disagree": 0, "too_close_to_tell": 57}, "mean_difference": -27.1, "mean_absolute_difference_as_percent_of_the_mean_size": 68.4, "mean_absolute_difference_in_changes_between_members_as_percent_of_their_mean_size": 72.3}, "optB88-vdW against rev-vdW-DF2": {"on_each_member's_sign": {"agree": 1, "disagree": 0, "too_close_to_tell": 11}, "on_each_pair's_order": {"agree": 9, "disagree": 0, "too_close_to_tell": 57}, "mean_difference": -31.2, "mean_absolute_difference_as_percent_of_the_mean_size": 78.9, "mean_absolute_difference_in_changes_between_members_as_percent_of_their_mean_size": 78.0}, "RPBE against rev-vdW-DF2": {"on_each_member's_sign": {"agree": 0, "disagree": 0, "too_close_to_tell": 12}, "on_each_pair's_order": {"agree": 0, "disagree": 0, "too_close_to_tell": 66}, "mean_difference": -39.6, "mean_absolute_difference_as_percent_of_the_mean_size": 100.0, "mean_absolute_difference_in_changes_between_members_as_percent_of_their_mean_size": 100.0}}}]}